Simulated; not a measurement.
{"material": "Pm-3m NiAl(110) on C2/m BaBiO₃(10-1)", "family": "metals on semiconductors and insulators", "design": {"substrate": "BaBiO3", "film": "NiAl", "fit": 1}, "method": "One abrupt interface between two stoichiometric slabs in vacuum, at 0 K, with the film strained to the substrate. Indices are on the axes of each space group's standard setting. Each crystal was relaxed beforehand in r²SCAN+rVV10 in VASP. The learned potential PET-MAD ranked its faces and endings, and with D3 chose the arrangement, and but for magnetic metals and some other magnets set the film's thinning and inner displacements and each slab's far face, which DFT holds as they are. r²SCAN+rVV10 in our DFT code (PAW, 480 eV, dipole correction) relaxed up to 6 Å on each side of the interface, and the same atoms of each slab alone, for up to three pairs of endings. The values are those of the pair with the highest work of separation less the cost of its two cuts, which is the potential's less what the bare slabs gain in DFT. Band edges are those of the unstrained bulk crystals in HSE06, plus any spin–orbit shift from r²SCAN in VASP, lined up by the atoms' potentials in each slab's middle, and followed to the interface along any field there.", "check_against_measurements": {"summary": "The barriers were compared with published measurements on 249 pairs, whatever face was measured and with a pair's two barriers related by its measured gap, and were 0.45 eV off for electrons and 0.53 for holes (root mean square), with the largest misses on wide gaps. Their differences between two substrates under one metal beat predicting none, though for electrons only narrowly without the gaps of over 5 eV, but those between two metals on one substrate didn't: they were 0.44 eV off against 0.38, though 70% of those measured at 0.2 eV or more had the right sign. The works were compared with those of 62 pairs, mostly from liquid drops on ceramics or glass and then raised by 28% (the median by which the solid metals' calculated surface energies exceed their liquids' measured surface tensions), and were 0.76 J/m² too high on average, most of all on nitrides, SiC and diamond, and their differences were worse than predicting none (1.04 against 0.54 J/m²). The dipole is unchecked. Where two metals' barriers were calculated to differ by 0.65 eV or more, the measured difference was typically a third of that, so a ranking of metals is the calculation's, and may not hold in real contacts. The 25 electron barriers that were calculated at 0.6 eV or less, with 1.5 eV or more for holes, were 0.5 eV too low on average. About a fifth of the library was added after this comparison: most of its magnets, ordered alloys and semimetals, every crystal of over 24 atoms, and those with Pr, Nd or a noble gas. Eleven electron barriers with those metals, seven of them Cr's, were then 0.77 eV off, or 0.43 without Cr on BN, which was 2.2 eV too low. Three more were stopped unfinished.", "properties": {"electron barrier": {"bar": "missed, with an error in a change of substrate of 0.63 eV, against a bar of 0.40 and 1.31 for predicting no change", "least_change_taken_as_resolved": "0.65 eV"}, "hole barrier": {"bar": "missed, with an error in a change of substrate of 0.80 eV, against a bar of 0.40 and 1.71 for predicting no change", "least_change_taken_as_resolved": "0.8 eV"}}, "failed": {"a barrier's change between two metals on one substrate": "an error of 0.44 eV, against a bar of 0.40 and 0.38 for predicting no change", "work of separation": "an error in a change of 1.04 J/m², against a bar of 0.45 and 0.54 for predicting no change"}}, "known_limit": "Against measurements of liquid metals on crystals with a gap, this method's works of separation did worse than predicting no change. They are those of ideal, clean faces, and can be many times the measured ones, above all on diamond, SiC and nitrides. Our DFT code often warns that a k-mesh, which is shifted off Γ, lacks the crystal's symmetry. For 107 bulk crystals with that warning, the HSE06 gaps were within 0.1 eV of VASP's. Its effect on the slabs is untested.", "warnings": ["Spin–orbit coupling may close or invert BaBiO₃'s gap, which these edges don't allow for, so they may be out by a few tenths of an eV.", "Nothing tests how far the two crystals would react in time, or whether this interface could be grown. Other faces, endings or oxygen contents can give very different values."], "caution": "Some of these results are doubtful; see the notes after them.", "substrate": {"formula": "BaBiO3", "space_group": "C2/m", "lattice_lengths_A": [10.615, 6.133, 6.196], "face": "(10-1)", "cells_in_the_ending": 1, "outer_planes_before_relaxing": "O₂, O at 1.2 Å, Ba₂Bi₂ at 1.6 Å, O at 2.1 Å (the cut goes through a plane of O₄, and leaves it partly filled, with O₂)", "on_the_relaxed_bare_face": "each element's outermost atom lies at a depth of 0.0 Å for O, 0.8 Å for Bi and 1.0 Å for Ba", "hse06_gap_eV": 0.59, "r2scan_rvv10_gap_without_spin_orbit_coupling_eV": 0.24, "spin_orbit_coupling_included": true, "bare_ionisation_energy_eV": 5.19, "bare_electron_affinity_eV": 4.6}, "film": {"formula": "NiAl", "space_group": "Pm-3m", "lattice_lengths_A": [2.857, 2.857, 2.857], "face": "(110)", "cells_in_the_ending": 1, "outer_planes_before_relaxing": "NiAl, NiAl at 2.0 Å", "on_the_relaxed_bare_face": "each element's outermost atom lies at a depth of 0.0 Å for Al and 0.2 Å for Ni", "note": "The lattice lengths are the unstrained crystal's, and the bare levels the strained film's.", "bare_work_function_eV": 4.9}, "fit": "9 cells of NiAl(110) on 2 of BaBiO₃(10-1), with [2-21] along [101], in 106.2 Å² and 268 atoms; the film is strained by +1.2% and +1.0% in the plane and −0.5% along its normal", "values": {"electron_barrier_eV": -0.39, "hole_barrier_eV": 0.98, "work_of_separation_J_per_m2": 2.66, "shortest_distance_across_A": 1.84, "interface_dipole_eV": 0.69}, "standard_errors": {"electron_barrier_eV": 0.39, "hole_barrier_eV": 0.39, "interface_dipole_eV": 0.39}, "definitions": {"electron_barrier_eV": "The substrate's conduction edge less the Fermi level.", "hole_barrier_eV": "The Fermi level less the substrate's valence edge.", "work_of_separation_J_per_m2": "The energy to part the interface into two relaxed slabs, with the film still strained.", "shortest_distance_across_A": "The shortest distance between an atom of the substrate and one of the film.", "interface_dipole_eV": "How far joining raises the film's levels against the substrate's, from where a common vacuum level puts them.", "standard_errors": "Rough allowances for tied endings, a field in a slab, charge in r²SCAN's bands or a semimetal's gap on the k-mesh. They aren't statistical, and leave out the method's own error."}, "search": ["the learned potential PET-MAD, with D3's dispersion, relaxed 30 placings of 2 pairs of endings, and has a work of separation of 2.78 J/m² for this one", "BaBiO₃ ends, before relaxing and in one cell of its face, in O₂, O at 1.2 Å, Ba₂Bi₂ at 1.6 Å, O at 2.1 Å (the cut goes through a plane of O₄, and leaves it partly filled, with O₂)", "NiAl ends, before relaxing and in one cell of its face, in NiAl, NiAl at 2.0 Å"], "other_endings": ["in the same DFT with BaBiO₃ ending in another arrangement of the same planes, which ranks 0.13 J/m² behind: electron barrier −0.27 eV, hole barrier 0.86 eV, dipole +0.48 eV and work of separation 2.60 J/m², with a bare ionisation energy of 5.28 eV for BaBiO₃ and Al–O nearest across (its joined cell's furthest atom, of O, moved 2.16 Å; less sure, for charge in r²SCAN's own bands, a negative barrier, a rearranged joined cell and the start of a reaction or of mixing)"], "bonding": "shortest distance across 1.84 Å (Al–O, the film's atom first); contacts within 1.17 times their covalent radii and 0.7 Å of both atoms' shortest: Al–O 11.3 per nm² at 1.84–1.89 Å, Ni–O 5.7 per nm² at 1.96–2.12 Å, Ni–Bi 0.9 per nm² at 2.89 Å", "structure": {"cell_A": [[0.0, 8.656, 0.0], [-12.266, 0.0, 0.0], [0.0, 0.0, 50.4]], "symbols": "O O O Ba Bi Bi Ba O O O O O O Ba Bi Bi Ba O O O O O O Ba Bi Bi Ba O O O O O O Ba Bi Bi Ba O O O O O O Ba Bi Bi Ba O O O O O O Ba Bi Bi Ba O O O O O O Ba Bi Bi Ba O O O O O O Ba Bi Bi Ba O O O O O O Ba Bi Bi Ba O O O O O O Ba Bi Bi Ba O O O O O O Ba Bi Bi Ba O O O O O O Ba Bi Bi Ba O O O O O O Ba Bi Bi Ba O O O O O O Ba Bi Bi Ba O O O O O O Ba Bi Bi Ba O O O O O O Ba Bi Bi Ba O O O Ni Al Ni Al Ni Al Ni Al Ni Al Ni Al Ni Al Ni Al Ni Al Ni Al Ni Al Ni Al Ni Al Ni Al Ni Al Ni Al Ni Al Ni Al Ni Al Ni Al Ni Al Ni Al Ni Al Ni Al Ni Al Ni Al Ni Al Ni Al Ni Al Ni Al Ni Al Ni Al Ni Al Ni Al Ni Al Ni Al Ni Al Ni Al Ni Al Ni Al Ni Al Ni Al Ni Al Ni Al Ni Al Ni Al Ni Al Ni Al Ni Al Ni Al Ni Al Ni Al Ni Al Ni Al", "substrate_atoms": 160, "positions_from_the_learned_potential_A": [[-0.76, 4.51, 7.21], [-4.64, 0.1, 7.19], [-2.82, 2.23, 8.15], [-5.86, 6.61, 8.24], [-2.63, 4.47, 8.03], [-3.0, 0.16, 8.37], [-5.86, 2.34, 8.15], [-2.84, 6.72, 8.46], [-4.04, 0.28, 10.15], [-1.07, 0.22, 9.2], [-4.76, 4.23, 9.8], [-1.74, 4.36, 9.99], [-6.09, 6.57, 10.94], [-3.07, 2.46, 11.29], [-6.07, 0.12, 11.32], [-6.15, 4.49, 11.3], [-3.05, 6.56, 11.31], [-0.08, 2.41, 11.67], [-1.49, 4.77, 12.79], [-4.65, 4.77, 12.79], [-1.58, 8.41, 12.93], [-4.55, 8.41, 12.93], [-3.07, 2.17, 13.96], [-6.13, 6.59, 14.37], [-3.07, 4.42, 14.41], [-3.07, 0.09, 14.41], [-6.13, 2.25, 14.45], [-3.07, 6.67, 14.86], [-4.55, 0.43, 15.89], [-1.58, 0.43, 15.89], [-4.65, 4.06, 16.03], [-1.49, 4.06, 16.03], [-6.13, 6.48, 17.06], [-3.07, 2.24, 17.47], [-6.13, 0.07, 17.51], [-6.13, 4.4, 17.51], [-3.07, 6.56, 17.55], [-0.0, 2.32, 17.96], [-1.49, 4.74, 18.99], [-4.65, 4.74, 18.99], [-1.58, 8.37, 19.12], [-4.55, 8.37, 19.12], [-3.07, 2.13, 20.15], [-6.13, 6.55, 20.57], [-3.07, 4.38, 20.61], [-3.07, 0.05, 20.61], [-6.13, 2.21, 20.65], [-3.07, 6.63, 21.06], [-4.55, 0.39, 22.09], [-1.58, 0.39, 22.09], [-4.65, 4.03, 22.22], [-1.49, 4.03, 22.22], [-6.13, 6.44, 23.25], [-3.07, 2.21, 23.66], [-6.13, 0.04, 23.7], [-6.13, 4.36, 23.7], [-3.07, 6.52, 23.74], [-0.0, 2.28, 24.16], [-1.49, 4.7, 25.18], [-4.65, 4.7, 25.18], [-1.58, 8.34, 25.32], [-4.55, 8.34, 25.32], [-3.27, 2.21, 26.33], [-6.16, 6.55, 26.63], [-3.02, 4.36, 26.79], [-3.05, 0.04, 26.8], [-12.24, 2.12, 26.79], [-2.9, 6.52, 27.27], [-4.45, 0.21, 29.04], [-1.32, 0.3, 29.03], [-4.47, 4.22, 28.82], [-1.35, 3.79, 28.51], [-6.41, 6.6, 29.34], [-2.98, 2.16, 29.97], [-6.18, 8.58, 30.1], [-6.14, 4.58, 30.0], [-3.01, 6.67, 29.76], [-0.96, 1.85, 31.98], [-4.56, 3.39, 32.0], [-3.18, 8.47, 31.92], [-6.9, 4.51, 7.21], [-10.78, 0.1, 7.19], [-8.96, 2.23, 8.15], [-11.99, 6.61, 8.24], [-8.76, 4.47, 8.03], [-9.13, 0.16, 8.37], [-11.99, 2.34, 8.15], [-8.98, 6.72, 8.46], [-10.18, 0.28, 10.15], [-7.2, 0.22, 9.2], [-10.89, 4.23, 9.8], [-7.88, 4.36, 9.99], [-12.23, 6.57, 10.94], [-9.2, 2.46, 11.29], [-12.2, 0.12, 11.32], [-0.01, 4.49, 11.3], [-9.19, 6.56, 11.31], [-6.21, 2.41, 11.67], [-7.62, 4.77, 12.79], [-10.78, 4.77, 12.79], [-7.71, 8.41, 12.93], [-10.69, 8.41, 12.93], [-9.2, 2.17, 13.96], [0.0, 6.59, 14.37], [-9.2, 4.42, 14.41], [-9.2, 0.09, 14.41], [0.0, 2.25, 14.45], [-9.2, 6.67, 14.86], [-10.69, 0.43, 15.89], [-7.71, 0.43, 15.89], [-10.78, 4.06, 16.03], [-7.62, 4.06, 16.03], [-12.27, 6.48, 17.06], [-9.2, 2.24, 17.47], [0.0, 0.07, 17.51], [0.0, 4.4, 17.51], [-9.2, 6.56, 17.55], [-6.13, 2.32, 17.96], [-7.62, 4.74, 18.99], [-10.78, 4.74, 18.99], [-7.71, 8.37, 19.12], [-10.69, 8.37, 19.12], [-9.2, 2.13, 20.15], [0.0, 6.55, 20.57], [-9.2, 4.38, 20.61], [-9.2, 0.05, 20.61], [0.0, 2.21, 20.65], [-9.2, 6.63, 21.06], [-10.69, 0.39, 22.09], [-7.71, 0.39, 22.09], [-10.78, 4.03, 22.22], [-7.62, 4.03, 22.22], [-12.27, 6.44, 23.25], [-9.2, 2.21, 23.66], [0.0, 0.04, 23.7], [0.0, 4.36, 23.7], [-9.2, 6.52, 23.74], [-6.13, 2.28, 24.16], [-7.62, 4.7, 25.18], [-10.78, 4.7, 25.18], [-7.71, 8.34, 25.32], [-10.69, 8.34, 25.32], [-9.56, 2.18, 26.36], [-0.01, 6.52, 26.7], [-9.18, 4.32, 26.71], [-9.19, 0.01, 26.8], [-5.99, 2.24, 26.78], [-9.22, 6.49, 27.17], [-10.57, 0.03, 29.15], [-7.29, 0.62, 28.51], [-10.63, 4.06, 28.8], [-7.48, 3.98, 28.51], [-0.13, 6.33, 29.54], [-9.09, 2.11, 29.69], [-12.17, 8.31, 30.4], [-0.01, 4.27, 30.07], [-9.26, 6.33, 29.64], [-7.36, 2.5, 31.97], [-10.37, 2.66, 31.99], [-9.03, 7.64, 31.98], [-6.13, 7.96, 43.08], [-4.08, 6.52, 43.21], [-5.44, 6.03, 41.12], [-4.76, 8.43, 41.17], [-6.12, 7.95, 39.16], [-4.08, 6.51, 39.15], [-5.42, 6.05, 37.15], [-4.76, 8.44, 37.15], [-6.15, 7.99, 35.14], [-4.09, 6.52, 35.13], [-5.54, 6.06, 33.26], [-4.67, 8.38, 33.07], [-3.4, 0.26, 43.08], [-1.35, 7.48, 43.21], [-2.72, 6.99, 41.12], [-2.04, 0.74, 41.17], [-3.4, 0.26, 39.16], [-1.35, 7.47, 39.15], [-2.71, 7.0, 37.11], [-2.02, 0.74, 37.15], [-3.38, 0.3, 35.14], [-1.36, 7.46, 35.12], [-2.7, 6.85, 33.17], [-2.01, 0.72, 33.02], [-4.76, 4.11, 43.08], [-2.72, 2.67, 43.21], [-4.08, 2.18, 41.12], [-3.4, 4.59, 41.17], [-4.76, 4.11, 39.16], [-2.72, 2.66, 39.15], [-4.07, 2.19, 37.17], [-3.4, 4.6, 37.15], [-4.8, 4.12, 35.18], [-2.71, 2.67, 35.19], [-4.09, 2.1, 33.4], [-3.54, 4.57, 33.04], [-0.67, 1.23, 43.08], [-10.9, 8.44, 43.21], [-12.26, 7.95, 41.12], [-11.58, 1.7, 41.17], [-0.67, 1.22, 39.16], [-10.89, 8.43, 39.15], [-0.0, 7.94, 37.14], [-11.58, 1.69, 37.15], [-0.65, 1.21, 35.12], [-10.9, 8.42, 35.19], [-12.19, 7.92, 33.26], [-11.65, 1.79, 32.97], [-2.04, 5.07, 43.08], [-12.26, 3.63, 43.21], [-1.35, 3.14, 41.12], [-0.67, 5.55, 41.17], [-2.04, 5.07, 39.16], [-12.26, 3.62, 39.15], [-1.33, 3.15, 37.14], [-0.68, 5.54, 37.13], [-2.07, 5.05, 35.09], [-12.23, 3.63, 35.11], [-1.46, 3.29, 33.28], [-0.65, 5.57, 33.11], [-10.21, 2.19, 43.08], [-8.17, 0.74, 43.21], [-9.53, 0.26, 41.12], [-8.85, 2.66, 41.17], [-10.21, 2.18, 39.16], [-8.17, 0.74, 39.15], [-9.53, 0.25, 37.17], [-8.86, 2.65, 37.16], [-10.21, 2.15, 35.12], [-8.18, 0.74, 35.17], [-9.62, 0.31, 33.34], [-8.84, 2.71, 33.06], [-11.58, 6.03, 43.08], [-9.53, 4.59, 43.21], [-10.89, 4.11, 41.12], [-10.21, 6.51, 41.17], [-11.58, 6.03, 39.16], [-9.53, 4.59, 39.15], [-10.9, 4.09, 37.13], [-10.22, 6.49, 37.18], [-11.53, 6.01, 35.14], [-9.52, 4.56, 35.17], [-10.82, 4.31, 33.17], [-10.1, 6.55, 33.09], [-7.49, 3.15, 43.08], [-5.44, 1.71, 43.21], [-6.8, 1.22, 41.12], [-6.12, 3.63, 41.17], [-7.49, 3.14, 39.16], [-5.44, 1.7, 39.15], [-6.82, 1.23, 37.16], [-6.13, 3.63, 37.18], [-7.47, 3.15, 35.17], [-5.46, 1.71, 35.21], [-6.74, 1.07, 33.3], [-6.16, 3.55, 32.95], [-8.85, 7.0, 43.08], [-6.81, 5.55, 43.21], [-8.17, 5.07, 41.12], [-7.49, 7.47, 41.17], [-8.85, 6.99, 39.16], [-6.81, 5.55, 39.15], [-8.18, 5.06, 37.17], [-7.48, 7.48, 37.18], [-8.84, 6.97, 35.23], [-6.79, 5.56, 35.23], [-8.08, 5.08, 33.38], [-7.54, 7.43, 33.08]], "relaxed_positions_A": [[-0.76, 4.51, 7.21], [-4.64, 0.1, 7.19], [-2.82, 2.23, 8.15], [-5.86, 6.61, 8.24], [-2.63, 4.47, 8.03], [-3.0, 0.16, 8.37], [-5.86, 2.34, 8.15], [-2.84, 6.72, 8.46], [-4.04, 0.28, 10.15], [-1.07, 0.22, 9.2], [-4.76, 4.23, 9.8], [-1.74, 4.36, 9.99], [-6.09, 6.57, 10.94], [-3.07, 2.46, 11.29], [-6.07, 0.12, 11.32], [-6.15, 4.49, 11.3], [-3.05, 6.56, 11.31], [-0.08, 2.41, 11.67], [-1.49, 4.77, 12.79], [-4.65, 4.77, 12.79], [-1.58, 8.41, 12.93], [-4.55, 8.41, 12.93], [-3.07, 2.17, 13.96], [-6.13, 6.59, 14.37], [-3.07, 4.42, 14.41], [-3.07, 0.09, 14.41], [-6.13, 2.25, 14.45], [-3.07, 6.67, 14.86], [-4.55, 0.43, 15.89], [-1.58, 0.43, 15.89], [-4.65, 4.06, 16.03], [-1.49, 4.06, 16.03], [-6.13, 6.48, 17.06], [-3.07, 2.24, 17.47], [-6.13, 0.07, 17.51], [-6.13, 4.4, 17.51], [-3.07, 6.56, 17.55], [0.0, 2.32, 17.96], [-1.49, 4.74, 18.99], [-4.65, 4.74, 18.99], [-1.58, 8.37, 19.12], [-4.55, 8.37, 19.12], [-3.07, 2.13, 20.15], [-6.13, 6.55, 20.57], [-3.07, 4.38, 20.61], [-3.07, 0.05, 20.61], [-6.13, 2.21, 20.65], [-3.07, 6.63, 21.06], [-4.55, 0.39, 22.09], [-1.58, 0.39, 22.09], [-4.65, 4.03, 22.22], [-1.49, 4.03, 22.22], [-6.13, 6.44, 23.25], [-3.07, 2.21, 23.66], [-6.13, 0.04, 23.7], [-6.13, 4.36, 23.7], [-3.07, 6.52, 23.74], [0.0, 2.28, 24.16], [-1.49, 4.7, 25.18], [-4.65, 4.7, 25.18], [-1.58, 8.34, 25.32], [-4.55, 8.34, 25.32], [-3.22, 2.21, 26.29], [-6.15, 6.54, 26.64], [-3.01, 4.35, 26.81], [-3.05, 0.04, 26.8], [-12.22, 2.11, 26.78], [-2.91, 6.52, 27.28], [-4.44, 0.26, 29.07], [-1.29, 0.3, 28.99], [-4.46, 4.17, 28.79], [-1.34, 3.79, 28.47], [-6.32, 6.59, 29.33], [-2.95, 2.16, 30.0], [-6.2, 8.6, 30.07], [-6.11, 4.55, 29.98], [-3.02, 6.7, 29.77], [-0.93, 1.82, 31.99], [-4.58, 3.42, 32.02], [-3.19, 8.49, 31.94], [-6.9, 4.51, 7.21], [-10.78, 0.1, 7.19], [-8.96, 2.23, 8.15], [-11.99, 6.61, 8.24], [-8.76, 4.47, 8.03], [-9.13, 0.16, 8.37], [-11.99, 2.34, 8.15], [-8.98, 6.72, 8.46], [-10.18, 0.28, 10.15], [-7.2, 0.22, 9.2], [-10.89, 4.23, 9.8], [-7.88, 4.36, 9.99], [-12.23, 6.57, 10.94], [-9.2, 2.46, 11.29], [-12.2, 0.12, 11.32], [-0.01, 4.49, 11.3], [-9.19, 6.56, 11.31], [-6.21, 2.41, 11.67], [-7.62, 4.77, 12.79], [-10.78, 4.77, 12.79], [-7.71, 8.41, 12.93], [-10.69, 8.41, 12.93], [-9.2, 2.17, 13.96], [0.0, 6.59, 14.37], [-9.2, 4.42, 14.41], [-9.2, 0.09, 14.41], [0.0, 2.25, 14.45], [-9.2, 6.67, 14.86], [-10.69, 0.43, 15.89], [-7.71, 0.43, 15.89], [-10.78, 4.06, 16.03], [-7.62, 4.06, 16.03], [-12.27, 6.48, 17.06], [-9.2, 2.24, 17.47], [0.0, 0.07, 17.51], [0.0, 4.4, 17.51], [-9.2, 6.56, 17.55], [-6.13, 2.32, 17.96], [-7.62, 4.74, 18.99], [-10.78, 4.74, 18.99], [-7.71, 8.37, 19.12], [-10.69, 8.37, 19.12], [-9.2, 2.13, 20.15], [0.0, 6.55, 20.57], [-9.2, 4.38, 20.61], [-9.2, 0.05, 20.61], [0.0, 2.21, 20.65], [-9.2, 6.63, 21.06], [-10.69, 0.39, 22.09], [-7.71, 0.39, 22.09], [-10.78, 4.03, 22.22], [-7.62, 4.03, 22.22], [-12.27, 6.44, 23.25], [-9.2, 2.21, 23.66], [0.0, 0.04, 23.7], [0.0, 4.36, 23.7], [-9.2, 6.52, 23.74], [-6.13, 2.28, 24.16], [-7.62, 4.7, 25.18], [-10.78, 4.7, 25.18], [-7.71, 8.34, 25.32], [-10.69, 8.34, 25.32], [-9.5, 2.19, 26.3], [-0.01, 6.51, 26.71], [-9.18, 4.32, 26.72], [-9.18, 0.02, 26.8], [-5.98, 2.26, 26.78], [-9.2, 6.49, 27.19], [-10.56, 0.03, 29.19], [-7.27, 0.62, 28.44], [-10.61, 4.03, 28.78], [-7.48, 3.99, 28.48], [-0.1, 6.31, 29.51], [-9.07, 2.11, 29.7], [-12.18, 8.3, 30.39], [0.0, 4.26, 30.05], [-9.24, 6.32, 29.65], [-7.34, 2.48, 31.98], [-10.36, 2.65, 32.0], [-9.01, 7.61, 31.99], [-6.12, 7.95, 43.11], [-4.07, 6.51, 43.24], [-5.44, 6.03, 41.15], [-4.75, 8.43, 41.2], [-6.12, 7.95, 39.19], [-4.07, 6.51, 39.18], [-5.41, 6.06, 37.18], [-4.74, 8.45, 37.17], [-6.15, 7.98, 35.15], [-4.08, 6.52, 35.15], [-5.55, 6.05, 33.29], [-4.67, 8.36, 33.1], [-3.39, 0.26, 43.11], [-1.35, 7.47, 43.24], [-2.71, 6.99, 41.15], [-2.03, 0.74, 41.2], [-3.39, 0.26, 39.19], [-1.35, 7.47, 39.18], [-2.71, 7.0, 37.14], [-2.02, 0.74, 37.17], [-3.37, 0.3, 35.14], [-1.35, 7.46, 35.14], [-2.69, 6.85, 33.18], [-1.99, 0.7, 33.05], [-4.76, 4.11, 43.11], [-2.71, 2.67, 43.24], [-4.07, 2.18, 41.15], [-3.39, 4.58, 41.2], [-4.76, 4.1, 39.19], [-2.71, 2.66, 39.18], [-4.06, 2.2, 37.2], [-3.39, 4.6, 37.16], [-4.82, 4.12, 35.18], [-2.7, 2.67, 35.2], [-4.09, 2.1, 33.39], [-3.53, 4.58, 33.05], [-0.67, 1.22, 43.11], [-10.89, 8.44, 43.24], [-12.25, 7.95, 41.15], [-11.57, 1.7, 41.2], [-0.67, 1.22, 39.19], [-10.89, 8.43, 39.18], [0.0, 7.92, 37.17], [-11.57, 1.69, 37.17], [-0.64, 1.21, 35.13], [-10.89, 8.41, 35.21], [-12.17, 7.92, 33.26], [-11.62, 1.77, 33.0], [-2.03, 5.07, 43.11], [-12.25, 3.63, 43.24], [-1.35, 3.14, 41.15], [-0.67, 5.55, 41.2], [-2.03, 5.06, 39.19], [-12.25, 3.62, 39.18], [-1.34, 3.14, 37.18], [-0.68, 5.54, 37.14], [-2.07, 5.04, 35.07], [-12.24, 3.63, 35.13], [-1.44, 3.29, 33.25], [-0.64, 5.57, 33.12], [-10.21, 2.18, 43.11], [-8.16, 0.74, 43.24], [-9.52, 0.26, 41.15], [-8.84, 2.66, 41.2], [-10.21, 2.18, 39.19], [-8.16, 0.74, 39.18], [-9.52, 0.23, 37.19], [-8.85, 2.65, 37.18], [-10.2, 2.14, 35.12], [-8.18, 0.73, 35.19], [-9.59, 0.3, 33.34], [-8.83, 2.71, 33.05], [-11.57, 6.03, 43.11], [-9.53, 4.59, 43.24], [-10.89, 4.1, 41.15], [-10.21, 6.51, 41.2], [-11.57, 6.03, 39.19], [-9.52, 4.58, 39.18], [-10.9, 4.07, 37.17], [-10.22, 6.49, 37.2], [-11.51, 6.01, 35.14], [-9.52, 4.56, 35.2], [-10.83, 4.28, 33.19], [-10.1, 6.53, 33.1], [-7.48, 3.15, 43.11], [-5.44, 1.7, 43.24], [-6.8, 1.22, 41.15], [-6.12, 3.62, 41.2], [-7.48, 3.14, 39.19], [-5.44, 1.7, 39.18], [-6.81, 1.23, 37.18], [-6.12, 3.63, 37.21], [-7.46, 3.14, 35.18], [-5.45, 1.7, 35.23], [-6.73, 1.06, 33.3], [-6.18, 3.57, 32.98], [-8.85, 6.99, 43.11], [-6.8, 5.55, 43.24], [-8.16, 5.06, 41.15], [-7.48, 7.47, 41.2], [-8.84, 6.99, 39.19], [-6.8, 5.55, 39.18], [-8.17, 5.05, 37.2], [-7.47, 7.47, 37.2], [-8.83, 6.96, 35.24], [-6.79, 5.56, 35.26], [-8.09, 5.07, 33.42], [-7.52, 7.42, 33.09]], "largest_force_eV_per_A": 0.024}, "notes_on_the_results": {"warnings": ["BaBiO₃'s bare levels, and so the dipole, are those of its partly filled plane, and may be far from a real surface's. So may the line-up, where the crystals hardly bond.", "The Fermi level has reached r²SCAN's own conduction band, whose carriers hold it back, so the barriers are less sure. The edges are read just behind the relaxed atoms.", "A negative barrier's size isn't reliable, since the edges were corrected after the charge had settled, and the k-mesh misses the band's extremum. It means that there is little or no barrier, and that the other is about the gap.", "The joined cell has rearranged, moving an atom of O in BaBiO₃ by 2.1 Å, and another search could end elsewhere.", "The crystals have begun to react or mix, and the values include that. These atoms have lost at least half of their shortest bonds to their own crystal, and are bonded to the other: 6 O of BaBiO₃ (from Bi to Al)."]}, "run_times": ["structure search with the learned potential PET-MAD and D3 (268 atoms): 579 s on 16 vCPUs (Intel Xeon).", "r²SCAN+rVV10 potentials and edges of a bulk crystal in our DFT code (10 atoms): 6 s on 16 vCPUs (Intel Xeon).", "HSE06 band edges of a bulk crystal in our DFT code (10 atoms): 16 s on 16 vCPUs (AMD EPYC).", "r²SCAN+rVV10 relaxation of a slab in our DFT code, 5 runs (108 to 268 atoms): 167 to 1,287 s each on 16 vCPUs (AMD EPYC, Intel Xeon).", "r²SCAN+rVV10 single point of a slab in our DFT code, 4 runs (160 to 268 atoms): 188 to 684 s each on 60 vCPUs (Intel Xeon).", "r²SCAN+rVV10 single point of a slab in our DFT code (108 atoms): 135 s on 16 vCPUs (AMD EPYC)."]}